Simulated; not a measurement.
{"property": "nucleation of a metal on a surface: a small cluster, flat against heaped", "metal": "Zn", "atoms": 4, "substrate": "bare tetragonal W₂N(001), of the β-Mo₂N type", "series": ["Zn clusters on bare tetragonal W₂N(001), of the β-Mo₂N type, by the number of atoms", "Clusters of 4 atoms on bare tetragonal W₂N(001), of the β-Mo₂N type, by the metal", "Clusters of 4 Zn atoms, by the substrate"], "slab": "The slab was cut from the bulk crystal, with 4 atomic layers. The lowest 2 are held at the bulk's places. Its cell has 96 atoms. This ordered crystal is a model of the cubic phase, whose N atoms are disordered. So a structure in which the slab's atoms have moved far can count some of that gain as binding.", "method": "Plane-wave PAW DFT, with a dipole correction, a 3×3 k-mesh and 0.15 eV of Gaussian smearing, from which the energies are extrapolated to none. PBEsol (cutoff 510 eV) chose the structures. r²SCAN+rVV10 (510 eV) and RPBE (510 eV) relaxed those again wherever they give a value, with no wider search. All are on r²SCAN+rVV10's lattice. In the DFT code each final energy had a search for lower electronic states with collinear spins, which doesn't try every magnetic order. There is no spin–orbit, zero-point or thermal term, and no vibrations were calculated. The free atom is in each method's lowest state, which needn't be the real atom's.", "search": "The learned potentials PET-MAD-S v1.6.0 and PET-OMat-S v1.0.0 (with D3) and a third one relaxed 450 random, grown and altered starts, and any that split or came within 4.3 Å of its periodic image was dropped. PBEsol at 450 eV on a 2×2 k-mesh shifted off Γ began to relax 17 of their low structures, and went on with 5, of which 2 had the full settings. A potential also chose some of the relaxations' steps, but every structure here ends on DFT's own forces (at most 0.06 eV/Å, or 0.08 in the other relaxed methods).", "definitions": "A cluster is heaped if an atom sits on top of others, or stands over 1.2 Å above one and clearly further from the slab, so an upright one counts. Any other is called flat, and can be tilted, puckered or even three-dimensional. Either may be a saddle. One under which a bond of the slab has parted counts apart, as reacted. Reactions, alloying and defects weren't searched for. But for their difference, the energies are of the lower of flat and heaped, and a positive binding is a gain.", "known_errors": "This method missed our own marks against measurements. In r²SCAN+rVV10, dimers' binding on metals had a median error of 47% (0.09 eV; always guessing the measured median gives 34%), too strong in 6 of 14, with the right sign in 10 of 11 changes over 0.1 eV. Lone atoms' binding, nearly all on metals, had a median error of 26% (0.53 eV; always guessing the measured median gives 15%), too strong in 21 of 26, with the right sign in 48 of 62 changes over 0.1 eV. Whether the flat cluster of six is the lower gave the observed wetting in 50 of 59 pairs, and wrongly said 'wets' in 9 and 'does not wet' in 0, while guessing that metals alone are wetted gets 50. No nitride, silica or passivated face was among these. A search of twice the effort from another seed, on 25 random pairs of this sort, ended over 0.1 eV lower for 8 of 129 structures and as much higher for 1 (by at most 1.2 eV, or 11% of that one's binding against free atoms). It found 6 forms that the first hadn't, and missed 3. With a denser mesh (and a metal one layer thicker) or a wider sheet, the binding per atom of 12 clusters of four against free atoms moved by at most 0.09 eV (2%). Heaped less flat moved by at most 0.11 eV (10% of its mean size), but for one case whose new search missed the lowest heap, by 2.0 eV.", "doubts": ["Some of these results are doubtful; see the notes after them."], "energies_eV": {"heaped less flat, for the whole cluster (positive if flat is lower)": {"PBEsol": 1.65, "r²SCAN+rVV10": 1.77, "RPBE": 1.08}, "binding per atom, against lone adatoms": {"PBEsol": 0.02, "r²SCAN+rVV10": 0.06, "RPBE": 0.04}, "binding of the last atom, against a lone adatom": {"PBEsol": 0.31, "r²SCAN+rVV10": 0.38, "RPBE": 0.29}, "energy per atom over the bulk metal": {"PBEsol": -0.45, "r²SCAN+rVV10": -0.48, "RPBE": -0.38}, "binding per atom, against free atoms": {"PBEsol": 2.03, "r²SCAN+rVV10": 2.17, "RPBE": 1.12}, "binding against two clusters, of 2 and 2 atoms": {"PBEsol": 1.24, "r²SCAN+rVV10": 1.19, "RPBE": 1.04}}, "agreement_on_the_sign": {"heaped less flat, for the whole cluster (positive if flat is lower)": "all 3 methods agree", "binding per atom, against lone adatoms": "too close to tell, as a value is within 0.04 eV of zero"}, "structures_in_PBEsol": {"surface_cell_ang": [[12.1, 0.0], [0.0, 12.1]], "flat": {"shape": "planar", "raised_atoms": 0, "distances_between_neighbours_ang": [2.86, 2.91, 2.93], "each_atom's_nearest_in_the_slab_ang": ["W 2.62, W 2.68, W 2.68, W 2.76", "N 2.11", "W 2.64, W 2.66, W 2.68, W 2.76", "W 2.63, W 2.67, W 2.67, W 2.77"], "heights_over_the_clean_slab's_highest_atom_but_H_ang": [1.37, 1.69, 1.36, 1.37], "largest_move_of_a_slab_atom_but_H_ang": 0.41, "bader_charge_e": -0.22, "atoms'_Hirshfeld_moments_muB": [0.0, 0.0, 0.0, 0.0], "moment_of_the_cell_muB": 0.0, "work_function_eV": 4.23, "binding_within_the_cluster_lifted_off_and_frozen_eV": 0.6, "binding_of_that_frozen_cluster_to_the_slab_eV": 7.52, "distance_to_its_periodic_image_ang": 6.3, "atoms_from_its_middle_ang": ["Zn -0.77 2.92 -0.08", "Zn -0.68 0.00 0.25", "Zn -0.71 -2.89 -0.09", "Zn 2.16 -0.03 -0.08"], "nearest_slab_atoms_ang": ["N -0.75 0.00 -1.86", "W 0.87 1.63 -1.66", "W -2.37 -1.56 -1.66", "W 0.75 -1.49 -1.82", "W 3.75 -1.46 -1.68", "W 0.74 -4.47 -1.68", "W -2.26 4.47 -1.68", "W -2.24 1.48 -1.80", "W -2.22 -4.51 -1.74", "W 0.71 4.54 -1.76", "W 3.78 1.47 -1.75", "N -3.84 3.04 -1.47", "W -0.81 -3.06 -3.46", "N 2.35 -3.08 -1.54", "W -0.73 3.06 -3.46", "W 2.32 0.05 -3.47"]}, "heaped": {"shape": "three-dimensional", "raised_atoms": 1, "distances_between_neighbours_ang": [2.5, 2.61, 2.8, 2.84], "each_atom's_nearest_in_the_slab_ang": ["N 2.14", "W 2.63, W 2.68, W 2.69, W 2.75", "W 2.67, W 2.70, W 2.75, W 2.78", "W 4.28"], "heights_over_the_clean_slab's_highest_atom_but_H_ang": [1.76, 1.37, 1.44, 3.68], "largest_move_of_a_slab_atom_but_H_ang": 0.38, "bader_charge_e": -0.15, "atoms'_Hirshfeld_moments_muB": [0.0, 0.0, 0.0, 0.0], "moment_of_the_cell_muB": 0.0, "work_function_eV": 4.17, "binding_within_the_cluster_lifted_off_and_frozen_eV": 0.81, "binding_of_that_frozen_cluster_to_the_slab_eV": 5.66, "distance_to_its_periodic_image_ang": 9.3, "atoms_from_its_middle_ang": ["Zn 1.11 0.59 -0.31", "Zn 1.23 -2.19 -0.69", "Zn -1.71 0.73 -0.62", "Zn -0.63 0.87 1.62"], "nearest_slab_atoms_ang": ["N 1.23 0.73 -2.44", "W -0.40 -0.88 -2.29", "W 2.73 -3.75 -2.28", "W 2.73 -0.75 -2.41", "W -3.24 2.22 -2.28", "W -0.26 2.21 -2.42", "W -0.23 -3.80 -2.37", "W -3.30 -0.73 -2.37", "W 2.79 2.29 -2.29", "N 4.31 -2.32 -2.09", "W 1.21 -2.32 -4.08"]}}, "lone_adatom": {"binding_against_the_free_atom_eV": {"PBEsol": 2.01, "r²SCAN+rVV10": 2.11, "RPBE": 1.08}, "in_PBEsol": {"each_atom's_nearest_in_the_slab_ang": ["W 2.65, W 2.65, W 2.69, W 2.69"], "heights_over_the_clean_slab's_highest_atom_but_H_ang": [1.33], "largest_move_of_a_slab_atom_but_H_ang": 0.07, "bader_charge_e": -0.14, "atoms'_Hirshfeld_moments_muB": [0.0], "moment_of_the_cell_muB": 0.0, "work_function_eV": 4.13}}, "free_atom's_unpaired_electrons": {"PBEsol": 0.0, "r²SCAN+rVV10": 0.0, "RPBE": 0.0}, "bulk_metal_cohesive_energy_eV": {"PBEsol": 1.58, "r²SCAN+rVV10": 1.69, "RPBE": 0.74}, "clean_slab_in_PBEsol": {"work_function_eV": 4.0}, "other_runs": "Those of the lone adatom, the clean slab and the other references are in this pair's record of two atoms, and each smaller cluster's in its own.", "notes_on_the_results": {"doubts": ["The program questioned the state or energy of the lone adatom in r²SCAN+rVV10 (unconfirmed_state) and the flat cluster in r²SCAN+rVV10 (unconfirmed_state).", "The clean slab is magnetic in r²SCAN+rVV10, which may be an artefact, and the energies there include whatever of that magnetism the metal quenches."]}, "run_times": ["relaxations with a learned potential, and not DFT, 4 runs (100 atoms): 1 to 23 s each on one shared H100.", "search for a cluster's structures on the learned potential PET-MAD-S v1.6.0 (100 atoms): 655 s on 8 vCPUs (AMD EPYC).", "search for a cluster's structures on the learned potential PET-OMat-S v1.0.0 (100 atoms): 526 s on 8 vCPUs (AMD EPYC).", "PBEsol points of a first look at a cluster, in the DFT code, 5 runs (100 atoms): 10 to 11 s each on one H100.", "PBEsol points of a first look at a cluster (first steps chosen on PET-OMat-S v1.0.0, corrected to them), in the DFT code, 10 runs (100 atoms): 17 to 22 s each on one H100.", "PBEsol points of a first look at a cluster (first steps chosen on PET-MAD-S v1.6.0, corrected to them), in the DFT code, 2 runs (100 atoms): 18 to 20 s each on one H100.", "PBEsol points that relax a cluster (first steps chosen on PET-OMat-S v1.0.0, corrected to them), in the DFT code, 3 runs (100 atoms): 14 to 40 s each on one H100.", "PBEsol points that relax a cluster, in the DFT code (100 atoms): 11 s on one H100.", "PBEsol points that relax a cluster (first steps chosen on PET-MAD-S v1.6.0, corrected to them), in the DFT code (100 atoms): 18 s on one H100.", "PBEsol points that relax a cluster, with the search for lower states (first steps chosen on PET-OMat-S v1.0.0, corrected to them), in the DFT code (100 atoms): 43 s on one H100.", "PBEsol points that relax a cluster, with the search for lower states, in the DFT code (100 atoms): 35 s on one H100.", "r²SCAN+rVV10 points that relax a cluster, with the search for lower states (first steps chosen on PET-OMat-S v1.0.0, corrected to them), in the DFT code (100 atoms): 185 s on one H100.", "RPBE points that relax a cluster, with the search for lower states (first steps chosen on PET-OMat-S v1.0.0, corrected to them), in the DFT code (100 atoms): 50 s on one H100.", "PBEsol single points of a cluster lifted off its slab, with the search for lower states, in the DFT code, 2 runs (4 atoms): 8 to 10 s each on one H100.", "r²SCAN+rVV10 points that relax a cluster, with the search for lower states, in the DFT code (100 atoms): 99 s on one H100.", "RPBE points that relax a cluster, with the search for lower states, in the DFT code (100 atoms): 44 s on one H100."]}